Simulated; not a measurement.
{"series": "Local modes of Ge_Y–H_i in bixbyite Y₂O₃, by charge", "what_changes": "the charge", "about": "These values are gathered from the members' own records, and the series may have further members that aren't given here. A pair of members is compared in the methods that have both. The methods disagree on it if two put it in opposite orders, each by more than any stated margin, and it's otherwise too close to tell if one is within that margin. Signs are counted likewise. A percentage is null where the mean size is within the margin. Agreement between methods doesn't show that they're right.", "quantities": [{"quantity": "the harmonic wavenumber of the highest local vibrational mode of the defect's light atoms and their neighbours, in cm⁻¹", "methods_and_checks": ["Plane-wave PAW DFT in VASP, by finite displacements, in cells of 64 to 224 sites. Each method relaxes the defect itself, on one fixed lattice. A mode counts as local only outside the host's phonon bands, so a defect with none may still vibrate faster than one whose mode lies in a gap between them. Another method's value is for the mode that is highest in r²SCAN, though it may not be that method's own highest. It's r²SCAN's value times their ratio, which may be from a smaller cell or fewer k-points. A small v is a vacancy. For modes of H, r²SCAN passed a check against 43 measured lines, mostly stretches, in Si, Ge, III–V and II–VI compounds and oxides. Taking the anharmonic fundamental where one is given, it was 3.3% off on average and 12% at worst, and its changes between defects in one host were 15% off, with the right sign in all 61 that were over 3%. Ten of those stretches have only a harmonic value, which was 5% too high on average. With the same anharmonic shifts, HSE06 was about 4% off (mostly too high), PBEsol 6% (mostly too low) and RPBE 3%."], "members": [{"member": "0", "note": "In r²SCAN it lies 376% above the host's phonon bands. The light atom with the largest share is H (94%), which is nearest to O at 1.00 Å and Y at 2.58 Å.", "r²SCAN": 2945.0, "HSE06": 3139.0, "PBEsol": 2911.0, "RPBE": 2991.0}, {"member": "+2", "note": "In r²SCAN it lies 434% above the host's phonon bands. The light atom with the largest share is H (94%), which is nearest to O at 0.99 Å and Y at 2.34 Å.", "r²SCAN": 3306.0, "HSE06": 3392.0, "PBEsol": 3033.0, "RPBE": 3205.0}], "agreement": {"margin": 10.0, "all methods": {"on_each_member's_sign": {"agree": 2, "disagree": 0}, "on_each_pair's_order": {"agree": 1, "disagree": 0}}, "HSE06 against r²SCAN": {"on_each_member's_sign": {"agree": 2, "disagree": 0}, "on_each_pair's_order": {"agree": 1, "disagree": 0}, "mean_difference": 140.0, "mean_absolute_difference_as_percent_of_the_mean_size": 4.5, "mean_absolute_difference_in_changes_between_members_as_percent_of_their_mean_size": 29.9}, "PBEsol against r²SCAN": {"on_each_member's_sign": {"agree": 2, "disagree": 0}, "on_each_pair's_order": {"agree": 1, "disagree": 0}, "mean_difference": -154.0, "mean_absolute_difference_as_percent_of_the_mean_size": 4.9, "mean_absolute_difference_in_changes_between_members_as_percent_of_their_mean_size": 66.2}, "RPBE against r²SCAN": {"on_each_member's_sign": {"agree": 2, "disagree": 0}, "on_each_pair's_order": {"agree": 1, "disagree": 0}, "mean_difference": -27.5, "mean_absolute_difference_as_percent_of_the_mean_size": 2.4, "mean_absolute_difference_in_changes_between_members_as_percent_of_their_mean_size": 40.7}}}]}